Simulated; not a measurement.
{"formula": "Ag2B2SeS3", "space_group": "C2", "property": "Raman spectrum", "method": {"name": "harmonic modes at Γ, from force constants, Born charges and Raman tensors by perturbation theory in r²SCAN, with Placzek's formula for a powder's areas at 532 nm and 300 K, off resonance", "program": "The DFT code, with our own scripts for the modes, their symmetries and their areas", "known_error": "In our tests on 40 insulators, half of 110 measured Raman lines were met within 1.4%, and nine in ten within 7%; the line of largest area was the one that is measured strongest in 8 of 10 crystals (whose spectra we took from memory), and no efficiency was set against a measured one."}, "notes": ["Strongest means of largest area. Widths aren't calculated, and a narrow line may stand taller.", "Only a few kinds of bond are examined in naming a mode's motion, so it may also stretch others.", "Stability away from Γ wasn't calculated.", "The remaining notes are on the crystal's structure and ground state.", "r²SCAN puts Cu's and Ag's filled d levels too high, so such a compound's gap is typically 0.6 to 1.1 eV too narrow, and can close."], "caution": "Some of these results are doubtful; see the notes after them.", "structure": {"cell": {"a": 10.075, "b": 5.472, "c": 5.699, "beta": 121.21}, "sites": [["Ag", "4c", 0.1391, 0, 0.8991], ["B", "4c", 0.1289, 0.463, 0.3893], ["Se", "2a", 0, 0.6348, 0], ["S", "2b", 0, 0.296, 0.5], ["S", "4c", 0.2593, 0.2235, 0.3529]], "relaxed_in": "r²SCAN", "starting_structure": "a guess, made by putting other elements into a known structure and scaling its cell"}, "values": {"lines_allowed_by_symmetry": 21, "strongest_line_cm-1": 537, "strongest_line_percent_of_area": 38, "strongest_line_efficiency_1e-9_per_cm_per_sr": 860, "total_efficiency_1e-9_per_cm_per_sr": 2300, "lines": [{"frequency_cm-1": 38, "symmetry": "B", "area_percent_of_strongest": null, "kinetic_energy_and_motion": "Ag 80%"}, {"frequency_cm-1": 47, "symmetry": "A", "area_percent_of_strongest": null, "kinetic_energy_and_motion": "Ag 85%"}, {"frequency_cm-1": 66, "symmetry": "A", "area_percent_of_strongest": 10, "kinetic_energy_and_motion": "Ag 94%"}, {"frequency_cm-1": 92, "symmetry": "B", "area_percent_of_strongest": 23, "kinetic_energy_and_motion": "Ag 47%, S 27%, Se 17%"}, {"frequency_cm-1": 122, "symmetry": "A", "area_percent_of_strongest": 10, "kinetic_energy_and_motion": "Ag 50%, S 27%, Se 17%"}, {"frequency_cm-1": 133, "symmetry": "B", "area_percent_of_strongest": 5, "kinetic_energy_and_motion": "Ag 44%, Se 37%"}, {"frequency_cm-1": 173, "symmetry": "B", "area_percent_of_strongest": "<1", "kinetic_energy_and_motion": "Se 56%, S 23%, Ag 17%"}, {"frequency_cm-1": 209, "symmetry": "A", "area_percent_of_strongest": 2, "kinetic_energy_and_motion": "S 67%, Se 17%, Ag 16%"}, {"frequency_cm-1": 255, "symmetry": "A", "area_percent_of_strongest": 8, "kinetic_energy_and_motion": "S 53%, Se 40%"}, {"frequency_cm-1": 267, "symmetry": "B", "area_percent_of_strongest": "<1", "kinetic_energy_and_motion": "S 96%"}, {"frequency_cm-1": 278, "symmetry": "B", "area_percent_of_strongest": 13, "kinetic_energy_and_motion": "S 63%, Se 29%"}, {"frequency_cm-1": 312, "symmetry": "B", "area_percent_of_strongest": 7, "kinetic_energy_and_motion": "S 73%, B 19%"}, {"frequency_cm-1": 337, "symmetry": "A", "area_percent_of_strongest": 36, "kinetic_energy_and_motion": "S 89%"}, {"frequency_cm-1": 367, "symmetry": "A", "area_percent_of_strongest": 12, "kinetic_energy_and_motion": "S 93%"}, {"frequency_cm-1": 390, "symmetry": "B", "area_percent_of_strongest": 4, "kinetic_energy_and_motion": "S 68%, B 27%"}, {"frequency_cm-1": 478, "symmetry": "B", "area_percent_of_strongest": 12, "kinetic_energy_and_motion": "B 58%, S 41%; stretches B–S"}, {"frequency_cm-1": 537, "symmetry": "A", "area_percent_of_strongest": 100, "kinetic_energy_and_motion": "B 89%; stretches B–S"}, {"frequency_cm-1": 565, "symmetry": "B", "area_percent_of_strongest": 8, "kinetic_energy_and_motion": "B 76%, S 24%; stretches B–S"}, {"frequency_cm-1": 584, "symmetry": "A", "area_percent_of_strongest": 5, "kinetic_energy_and_motion": "B 88%; stretches B–S"}, {"frequency_cm-1": 636, "symmetry": "A", "area_percent_of_strongest": 8, "kinetic_energy_and_motion": "B 88%; stretches B–S"}, {"frequency_cm-1": 656, "symmetry": "B", "area_percent_of_strongest": 2, "kinetic_energy_and_motion": "B 86%; stretches B–S"}], "optical_modes_by_where_symmetry_allows_them": {"Raman and infrared": "10A + 11B"}, "mean_electronic_permittivity": 7.42}, "ground_state": {"method": "r²SCAN", "program": "dft", "energy_above_hull_meV_per_atom": 83, "magnetic_order": "none"}, "notes_on_the_results": {"notes": ["Its lines under 50 cm⁻¹ aren't counted among the strongest, in the shares or in the efficiencies. They lie close to the laser's own line, and their areas go nearly as the inverse square of an unsure frequency. As calculated, and in percent of the strongest line above 50 cm⁻¹, those areas are 34 at 38 and 67 at 47 cm⁻¹.", "In the vibration at 537 cm⁻¹, with the largest move of an atom taken as 0.1 Å, the first-order changes of length include −0.02 to +0.09 Å for B–S (1.93 to 1.94 Å long) and −0.09 Å for B–Se (2.12 Å long).", "For the three strongest lines above 50 cm⁻¹, the sites with at least 15% of the kinetic energy are: B (89%) in the A line at 537 cm⁻¹; S2 (52%) and S1 (37%) in the A line at 337 cm⁻¹; Ag (47%), S2 (18%) and Se (17%) in the B line at 92 cm⁻¹. An element's sites are numbered in the structure's order.", "With a least direct gap of only 2.35 eV in r²SCAN, the Raman strengths are rough, and in our test a gap of 1.2 eV gave ZnO the wrong strongest line. They grow fast as a gap narrows, so any error in the gap shows in them, and a laser of 2.33 eV that is near the real gap, or above it, gives other strengths, by resonance.", "Polar modes are given at their transverse frequencies, with only the Raman area that is scattered within about 15 cm⁻¹ of those. Their longitudinal and oblique waves scatter at other frequencies, up to 682 cm⁻¹, and are left out of the lines, the total and the shares."]}, "run_times": {"this_property": ["r²SCAN DFPT Γ-point phonons, permittivity and Born charges with their ground state (8 atoms, 120 k-points, further k-points of its own for the field's response): 37 s on 16 vCPUs (AMD EPYC).", "r²SCAN DFPT Raman tensors and χ⁽²⁾ with their ground state (8 atoms, 100 k-points, 6×6×6 k-mesh for the density and further k-points of its own for the field's response): 1.8 min on 16 vCPUs (AMD EPYC).", "Together these used 39 vCPU-minutes."]}}